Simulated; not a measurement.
{"formula": "La6FeGe2S14", "space_group": "P3", "property": "surface energy and band edges", "of": {"face": "(1 0 -1 1)", "terminations": ["LaS, with LaS at 0.55 Å and S at 1.40 Å beneath it as cut", "La, with 2 S at 0.12 Å beneath it as cut"]}, "method": {"name": "r²SCAN on a slab", "program": "dft"}, "notes": ["The cut breaks 15.3 La–S (2.94 to 3.28 Å) bonds per nm², for the two new faces together.", "The slab's two sides differ, so its energy and stress are their means, and any pair of numbers is in the order of the terminations.", "The slab is bare and stoichiometric. A learned potential (PET-OMat) chose its cut.", "The remaining notes are on the crystal's structure and ground state.", "r²SCAN can choose the wrong magnetic order, or give one to a crystal that really has none."], "caution": "Some of these results are doubtful; see the notes after them.", "structure": {"cell": {"a": 10.355, "c": 5.854}, "sites": [["La", "3d", 0.1264, 0.3551, 0], ["La", "3d", 0.356, 0.2306, 0.4972], ["Fe", "1a", 0, 0, 0.7313], ["Ge", "1b", "1/3", "2/3", 0.585], ["Ge", "1c", "2/3", "1/3", 0.0785], ["S", "1b", "1/3", "2/3", 0.2126], ["S", "1c", "2/3", "1/3", 0.7066], ["S", "3d", 0.0837, 0.2403, 0.4973], ["S", "3d", 0.1075, 0.5853, 0.732], ["S", "3d", 0.2403, 0.1541, 0.9681], ["S", "3d", 0.5207, 0.1079, 0.2267]], "relaxed_in": "r²SCAN", "starting_structure": "a guess, made by putting other elements into another crystal's structure, and relaxing or resizing it with learned potentials", "slab": {"atoms": 115, "thickness_A": 24.5, "surface_cell": {"a": 10.36, "b": 11.86, "gamma": 115.5}}}, "values": {"mean_surface_energy_J_per_m2": null, "ionisation_energy_eV": null, "electron_affinity_eV": null}, "ground_state": {"method": "r²SCAN", "program": "dft", "energy_above_hull_meV_per_atom": 0, "magnetic_order": "ferromagnetic", "kind_of_order_is_decided_in_this_method": false}, "notes_on_the_results": {"notes": ["As cut, the slab has an electric field inside, from a polar cut or from charge that passes between its sides, and it wasn't relaxed. Another termination of this face needn't have one. Such a field tilts a slab's levels, and makes its energy depend on its thickness. So its figures are unreliable, and none is given as a value.", "The remaining notes are on the crystal's structure and ground state.", "The magnetic order is undecided, since the lowest states are too close to rank with confidence.", "A distortion to a lower symmetry strains the crystal by up to 0.5% and shifts atoms by up to 0.04 Å, which is averaged out in the structure that is given.", "Without a U, the gap in r²SCAN of a compound with moments on an open d shell can be several times too narrow."], "on_the_method": {"known_error": "None applies, since it gives no value."}}, "run_times": {"this_property": ["The learned potential PET-OMat, first guess at the structure, which DFT may not use (23 atoms): 8 s on 4 vCPUs (AMD EPYC).", "The learned potential PET-OMat, screening and relaxations of candidate slabs, 5 runs: from 59 s (at most 96 atoms, 1 face) to 5.0 min (at most 96 atoms, 12 faces) on 16 vCPUs, summing to 13 min.", "r²SCAN single point, 25 runs (spin-polarised): from 60 s (46 atoms, 36 k-points) to 41 min (138 atoms, 9 k-points, cell with vacuum) on 16 vCPUs, summing to 3.6 h.", "r²SCAN single point, 7 runs (spin-polarised): from 5.8 min (46 atoms, 240 k-points) to 41 min (138 atoms, 24 k-points, cell with vacuum) on 32 vCPUs (Intel Xeon), summing to 2.8 h.", "r²SCAN relaxation in a fixed cell, 4 runs (spin-polarised, cell with vacuum): from 4.1 min (92 atoms, 6 k-points, 6 steps) to 13 min (92 atoms, 6 k-points, 10 steps) on 16 vCPUs, summing to 33 min.", "r²SCAN relaxation in a fixed cell, 2 runs (138 atoms, 6 k-points, spin-polarised, cell with vacuum): 13 min (6 steps) and 16 min (7 steps) on 32 vCPUs (Intel Xeon).", "r²SCAN relaxation in a fixed cell, unfinished (138 atoms, 12 k-points, spin-polarised, cell with vacuum): 11 h on 32 vCPUs (Intel Xeon).", "r²SCAN single point with band energies, 4 runs (spin-polarised): from 9 s (23 atoms, 12 k-points, bands at 1 k-point) to 23 min (138 atoms, 9 k-points, bands at 14 k-points, cell with vacuum) on 16 vCPUs, summing to 35 min.", "HSE06 single point with band energies (23 atoms, 12 k-points, bands at 4 k-points, spin-polarised): 90 s on 16 vCPUs (AMD EPYC).", "HSE06 single point (46 atoms, 6 k-points, spin-polarised, cell with vacuum): 13 min on 16 vCPUs (Intel Xeon).", "HSE06 single point (92 atoms, 4 k-points, spin-polarised, cell with vacuum): 29 min on 32 vCPUs (Intel Xeon).", "Together these used 571 vCPU-hours.", "These runs were for 8 cuts of its faces together."]}}